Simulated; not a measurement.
{"formula": "LaY3V4O16", "space_group": "C222", "property": "elastic stiffness", "method": {"name": "r²SCAN, from the stresses under strains of about 1% with the atoms relaxed, at 0 K", "program": "dft", "known_error": "In our tests of r²SCAN on semiconductors and insulators without moments, the bulk modulus was typically 6% from the measured one (167 crystals), and the shear modulus 4%, mostly too high (57)."}, "notes": ["The constants are the independent ones, in Voigt's notation, with x along a and y in the plane of a and b.", "The first three moduli are a polycrystal's, as Hill's means of Reuss's and Voigt's bounds, and they give the sound speeds and the Debye temperature. The hydrostatic bulk modulus is a single crystal's, in the limit of zero pressure. The minimum conductivity is Cahill's estimate of what vibrations alone would carry in the same solid fully disordered, at high temperature, and isn't the crystal's.", "An elastically stable crystal can still have unstable vibrations.", "The remaining notes are on the crystal's structure and ground state.", "In our tests on thirteen oxides of pentavalent V, the gap in r²SCAN was from 13% narrower than the measured one to 30% wider, and more often wider."], "caution": "Some of these results are doubtful; see the notes after them.", "structure": {"cell": {"a": 6.353, "b": 10.169, "c": 10.232}, "sites": [["La", "2a", 0, 0, 0], ["Y", "2c", 0.5, 0, 0.5], ["Y", "4k", 0.25, 0.25, 0.2549], ["V", "2b", 0, 0.5, 0], ["V", "2d", 0, 0, 0.5], ["V", "4k", 0.25, 0.25, 0.7403], ["O", "8l", 0.0745, 0.1621, 0.831], ["O", "8l", 0.0768, 0.3428, 0.6518], ["O", "8l", 0.1656, 0.4064, 0.0931], ["O", "8l", 0.1719, 0.0914, 0.4089]], "relaxed_in": "r²SCAN", "starting_structure": "a guess, made by putting other elements into another crystal's structure, and relaxing or resizing it with learned potentials"}, "values": {"bulk_modulus_GPa": 132, "shear_modulus_GPa": 47.6, "young_modulus_GPa": 128, "poisson_ratio": 0.34, "elastically_stable": true, "elastic_constants_GPa": {"C11": 309, "C12": 84.2, "C13": 85.3, "C22": 153, "C23": 127, "C33": 156, "C44": 94.9, "C55": 45.3, "C66": 45.4}, "density_g_per_cm3": 4.35, "hydrostatic_bulk_modulus_GPa": 130, "bulk_modulus_bounds_GPa": [130, 135], "shear_modulus_bounds_GPa": [36.6, 58.7], "universal_anisotropy_index": 3.0, "bulk_over_shear_modulus": 2.77, "young_moduli_along_x_y_z_GPa": [258, 50.1, 51.1], "linear_compressibilities_along_x_y_z_per_TPa": [1.54, 3.29, 2.89], "longitudinal_sound_speed_km_per_s": 6.71, "transverse_sound_speed_km_per_s": 3.31, "mean_sound_speed_km_per_s": 3.72, "debye_temperature_K": 462, "minimum_lattice_thermal_conductivity_W_per_m_K": 1.3}, "ground_state": {"method": "r²SCAN", "program": "dft", "energy_above_hull_meV_per_atom": 9, "magnetic_order": "none"}, "notes_on_the_results": {"notes": ["The crystal is so anisotropic that its polycrystal's shear modulus, and what follows from that, is only a rough guide."]}, "run_times": {"this_property": ["r²SCAN relaxation in a fixed cell for the elastic constants, 6 runs (24 atoms, 75 k-points): from 21 s to 37 s (both of those: 6 steps) on 16 vCPUs, summing to 3.0 min."]}}